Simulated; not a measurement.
{"formula": "FrAuUTe3", "space_group": "Cmcm", "property": "orbital make-up of the electronic states", "method": {"name": "r²SCAN+rVV10, with Löwdin's projections of the states", "program": "our DFT code", "known_error": "In our tests on 61 crystals, our DFT code and VASP agreed within 0.05 eV on a centre and 1 point on a share nine times in ten, but another choice of orbitals often changes a share by 10 to 60% of itself, and typically moves a centre by 0.1 eV, or by 0.3 for an early metal's d and 0.7 for a metal's p."}, "notes": ["Our DFT code projects the states on free atoms' orbitals, made orthogonal by Löwdin's method, and our own script averages over energy, so counts and shares are approximate.", "A shell's centre is the mean energy of the middle 80% of its filled states, over all its element's atoms, and its marks are the means around their 10% and 90% points. Its count includes its share of the bonds, so a formally empty shell has one too.", "Energies are from the valence-band top, and states are counted down to −12 eV, or −17 for U 6d, Te 5s and Te 5p. A shell may have gaps between its marks, so its centre is a mean and needn't be a level. Weight in a distant band can pull a mark far out, and the centre too.", "In reality the 5f states of U are much changed by spin–orbit coupling and by correlation, which are left out, so their figures are only a rough guide.", "The shares of the highest filled and the lowest empty state are means over any states that are degenerate with them. Those within 0.3 eV can differ, since a flatter band nearby can outweigh that state.", "The rest of the states lies in shells that aren't named, such as most elements' outer s, or in no orbital, as between the atoms. Most metals' empty p shells aren't projected on, so their neighbours' counts and shares take in part of that weight.", "The d shell of U is wide enough to take in part of the neighbours' states, so its weight in the filled states can be too high.", "These states are calculated without spin–orbit coupling, which would split Au 5d and Te 5p.", "The remaining notes are on the crystal's structure and ground state.", "Nearly all the compounds of Fr from which the hull is built are copies of like elements' compounds, so a missing competing phase is likelier than usual.", "A partly filled 5f shell has several states in r²SCAN, and a calculation can end in one that is up to 0.1 eV per atom above the lowest, with another gap and another ranking of the magnetic orders.", "The ground state's moments on uranium are the spins alone, without the orbital moments that spin–orbit coupling brings. The real moments on uranium, and their order, may be quite different, or they may vanish.", "Spin–orbit coupling, which is left out, splits the 5f bands of uranium, and may change the band gap markedly.", "With moments on an open 5f shell, the gap in r²SCAN+rVV10 was typically one to two thirds of HSE06's in our tests, both without spin–orbit coupling, which may narrow them.", "r²SCAN+rVV10 can choose the wrong magnetic order, or give one to a crystal that really has none."], "structure": {"cell": {"a": 4.396, "b": 17.165, "c": 11.442}, "sites": [["Fr", "4c", 0, 0.2517, 0.25], ["Au", "4c", 0, 0.5384, 0.25], ["U", "4a", 0, 0, 0], ["Te", "4c", 0, 0.9378, 0.25], ["Te", "8f", 0, 0.3766, 0.5478]], "relaxed_in": "r²SCAN+rVV10", "starting_structure": "a guess, made by putting other elements into another crystal's structure, with its cell estimated from like compounds, by learned potentials and a fit to DFT's volumes"}, "values": {"filled_shells": {"Au 5d": {"electrons_per_atom": 9.7, "centre_eV": -3.95, "lower_mark_eV": -4.7, "upper_mark_eV": -1.6}, "U 6d": {"electrons_per_atom": 2.5, "centre_eV": null, "lower_mark_eV": null, "upper_mark_eV": -1.1}, "U 5f": {"electrons_per_atom": 3.0, "centre_eV": -0.45, "lower_mark_eV": -1.6, "upper_mark_eV": -0.1}, "Te 5s": {"electrons_per_atom": 1.7, "centre_eV": -10.75, "lower_mark_eV": -11.3, "upper_mark_eV": -8.0}, "Te 5p": {"electrons_per_atom": 4.5, "centre_eV": -2.14, "lower_mark_eV": -4.5, "upper_mark_eV": -0.6}}, "shares_within_0.3_eV_of_the_valence_band_top_percent": {"U 5f": 74, "Te 5p": 20, "Au 5d": 3, "U 6d": 1, "the rest": 2}, "shares_within_0.3_eV_of_the_conduction_band_bottom_percent": {"U 5f": 78, "Te 5p": 13, "U 6d": 4, "Au 5d": 2, "the rest": 3}, "shares_of_the_highest_filled_state_percent": {"U 5f": 76, "Te 5p": 19, "Au 5d": 3, "the rest": 2}, "shares_of_the_lowest_empty_state_percent": {"U 5f": 83, "Te 5p": 8, "U 6d": 5, "Au 5d": 2, "the rest": 1}}, "ground_state": {"method": "r²SCAN+rVV10", "program": "our DFT code", "energy_above_hull_meV_per_atom": 0, "magnetic_order": "antiferromagnetic"}, "notes_on_the_results": {"notes": ["Part of U 6d lies far down, among the s bands, which pull its lower mark down to −10.3 eV, and can pull its centre too, which comes out at −3.26 eV, so neither is given as a value."]}, "run_times": {"this_property": ["Our DFT code, r²SCAN+rVV10 single point with density of states (24 atoms, 48 k-points, 245-point k-mesh for the density of states, spin-polarised): 30 min on 16 vCPUs (Intel Xeon)."]}}